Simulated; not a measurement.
{"property": "structure and energy of a dislocation's core", "host": "SiC", "host_structure": "4H", "dislocation": "basal 90° Shockley partial", "burgers_vector": "1/3⟨1-100⟩, 1.78 Å long", "line": "⟨11-20⟩", "glide_plane": "(0001)", "form": "glide set, with the double-period reconstruction", "series": "The basal 90° Shockley partial by host and by form, and the dislocations of 4H-SiC.", "cell": "A periodic cell of 448 atoms, 6.2 Å long along the line, has two straight dislocations of opposite sign, joined by a ribbon of single Shockley stacking fault. Each lies 19 Å from the nearest other, and the cell was strained to cancel its mean stress, except along the line. The two cores are chemically unlike.", "method": "Plane-wave PAW DFT, at 0 K, with no vibrations or spin–orbit coupling. Every run has a cutoff of 330 eV (the middle of its fade, and below the program's default for many elements) and Gaussian smearing of 0.01 eV. r²SCAN relaxed the structures, at its own lattice. The values in HSE06 and a dielectric-dependent r²SCAN hybrid (15.1% exact exchange, which is 1/ε∞ in r²SCAN) are single points on those. Each supercell's energy follows the DFT code's search for lower electronic states, magnetic ones included. Forces are under 0.005 eV/Å on a 1×1×2 k-mesh that is shifted by a quarter step. The final energies and bands are on Γ-centred meshes, of 1×1×6 in r²SCAN, and 1×1×4 in HSE06 and the dielectric-dependent r²SCAN hybrid.", "search": "Classical potentials, fitted to other crystals of this sort or to this one, relaxed 693 starts from elasticity, some after heating. DFT relaxed 3 of their low or well-known forms. The learned potential PET-MAD then relaxed 320 random leaps from the lowest, and DFT relaxed 1 of its other forms. Only neutral, stoichiometric cells of this period were tried.", "definition": "Energies are for each Å of one dislocation, as the mean of the two. The excess is over the same atoms in the perfect crystal, and depends on this cell. The core's energy is that less the array's anisotropic elastic energy and the fault's, such that a lone dipole of width d along x has 2 E_core + 2 K ln(d/b) + γd. So it depends on the choice of b as the core's radius. The excess volume is the cell's over the crystal's for the same atoms, at the crystal's length along the line. Forms are compared by the core's energy, with r²SCAN's elastic and fault energies in every method.", "known_errors": "This kind of calculation missed its check against measurements. Only 4 of 11 HSE06 level depths were within a factor of 1.5 (median error 61%), and those of partials in CdTe, ZnSe and GaN, which charge each other in these cells, were 680–850% too deep. r²SCAN matched 9 of 11 imaged forms, no better than guessing, missing AlN's edge and GaN's mixed core. Two spacings in CdTe were 1% and 11% too wide. Energies and bond lengths are unchecked. For the lowest forms of 12 partials and Lomer dislocations, a cell with 1.8 times the atoms changed the core's energy by 0.005 eV/Å (2%) on average, and the array's HSE06 gap by 0.05 eV (5%). Split and metallic cores can change several times as much. In 19 random cases, twice as many leaps from another seed found a lower form twice, by up to 0.015 eV/Å (4%), and once missed the first search's, by 0.07 eV/Å (12%). In 58 tests of r²SCAN, PBEsol and RPBE on small cells, these settings gave forces within 0.5% of those at 600 eV with the default cores.", "excess_energy_eV_per_ang": {"r²SCAN": 1.394, "HSE06": 1.375, "dielectric-dependent r²SCAN hybrid": 1.429}, "agreement": "They span 0.054 eV/Å, or 4% of their mean size.", "in_r²SCAN": {"core_energy_eV_per_ang": 0.58, "elastic_energy_eV_per_ang": 0.805, "prefactor_K_eV_per_ang": 0.374, "fault_energy_mJ_per_m2": 15, "excess_volume_ang3_per_ang": 0.7, "crystal": {"lattice_ang": {"a": 3.078, "c": 10.077}, "stiffness_GPa": {"C11": 525, "C12": 109, "C13": 51, "C33": 573, "C44": 172}}}, "forms": {"energy_over_r²SCAN's_lowest_form_eV_per_ang": {"glide set, with the double-period reconstruction": {"r²SCAN": 0.0, "HSE06": 0.0, "dielectric-dependent r²SCAN hybrid": 0.0}, "glide set, with the single-period reconstruction": {"r²SCAN": 0.076, "HSE06": 0.077, "dielectric-dependent r²SCAN hybrid": 0.077}}, "agreement": "No method puts another form more than 0.005 eV/Å below r²SCAN's lowest.", "starts_that_gave_no_form_of_their_own": {"glide set, unreconstructed": "It became like the form: glide set, with the single-period reconstruction."}}, "Kohn_Sham_levels": {"about": "In eV above the perfect crystal's valence edge, as the potential at the atoms farthest from the cores places it, and at the mesh's k-points. Each lowest_empty_level includes any fall that r²SCAN finds on a mesh with 3×3 points across the line, which catches valleys away from Γ. They include the shifts from the array's strain and its fault. Where has_gap is false, bands overlap or are partly filled. bands has up to four filled and four empty ones that reach into the gap (in a magnetic cell each is one spin's), each as its lowest and highest level, its filling, and at its end nearest mid-gap its shares within 2.3 bonds of the Si core and the C core (where an even spread gives 0.08).", "r²SCAN": {"crystal's_gap": 2.61, "highest_filled_level": 0.48, "lowest_empty_level": 2.4, "has_gap": true}, "HSE06": {"crystal's_gap": 3.14, "highest_filled_level": 0.49, "lowest_empty_level": 2.91, "has_gap": true, "bands": [[-0.01, 0.1, 1.0, 0.8, 0.0], [0.12, 0.49, 1.0, 0.77, 0.0], [2.92, 3.91, 0.0, 0.08, 0.05]]}, "dielectric-dependent r²SCAN hybrid": {"crystal's_gap": 3.51, "highest_filled_level": 0.51, "lowest_empty_level": 3.28, "has_gap": true}}, "structure_in_r²SCAN": {"about": "z is along the line, and y normal to (0001). The atoms nearest to a core are given as element, x, y and z in Å from its middle, and Löwdin charge in e (less the cell's mean). Atoms count as bonded within 1.2 times the crystal's bond, and like ones that share no unlike neighbour within 1.22 times their covalent radii's sum and 1.4 bonds (1.5 if both lack a neighbour). A core is named after the element of most of its oddly bonded atoms.", "cell_ang": [[19.55, -20.19, -1.56], [17.76, 20.19, 1.55], [0.0, 0.0, 6.16]], "Si core": {"period_ang": 6.16, "in_6.16_ang_of_line": {"rings_of_3_4_5_or_7_atoms": {"5": 4, "7": 8}, "atoms_without_their_four_usual_neighbours": {"Si bonded to 3 C and 1 Si": 4}}, "shortest_and_longest_bonds_ang": {"Si–C": [1.83, 2.04], "Si–Si": [2.33, 2.33]}, "least_and_greatest_bond_angle_deg": [94, 134], "least_and_greatest_Voronoi_volume_percent_over_the_crystal's": [-5.3, 14.5], "electron's_potential_energy_around_it_over_the_far_atoms'_eV": -0.01, "atoms": ["C -0.60 -0.13 4.80 -1.03", "C 0.67 -0.14 1.74 -1.03", "Si -0.32 0.64 0.38 0.77", "Si 0.39 0.66 3.45 0.77", "Si -0.11 -1.96 4.68 1.02", "Si 0.17 -1.99 1.61 1.03", "Si -2.37 0.49 4.60 1.06", "C 0.03 2.45 0.08 -1.07", "C 0.04 2.48 3.15 -1.07", "Si 2.44 0.49 1.53 1.06", "Si -2.41 0.63 1.41 0.74", "Si 2.48 0.64 4.48 0.75", "C -0.93 -2.58 0.10 -1.01", "C -0.92 -2.59 3.08 -1.02", "C -3.08 -0.14 3.01 -1.02", "C 1.85 -2.53 4.61 -1.00", "C 3.15 -0.12 6.08 -1.03", "Si -0.82 3.07 4.68 1.08", "Si -0.83 3.09 1.61 1.08", "C -3.26 -0.16 6.11 -1.06", "C 1.97 -2.66 1.54 -1.03", "C 3.33 -0.15 3.02 -1.07", "Si -2.81 -2.02 3.05 1.05", "C -2.53 2.38 4.64 -1.08", "Si -2.85 -2.02 0.02 1.04", "Si 2.89 -2.01 6.13 1.04", "C 2.59 2.39 1.56 -1.06", "Si 1.78 3.05 0.02 1.07", "Si 2.92 -2.01 3.07 1.04", "Si 1.79 3.10 3.10 1.07", "C -2.58 2.49 1.56 -1.08"]}, "C core": {"period_ang": 6.16, "in_6.16_ang_of_line": {"rings_of_3_4_5_or_7_atoms": {"5": 4, "7": 8}, "atoms_without_their_four_usual_neighbours": {"C bonded to 1 C and 3 Si": 4}}, "shortest_and_longest_bonds_ang": {"Si–C": [1.82, 2.0], "C–C": [1.68, 1.69]}, "least_and_greatest_bond_angle_deg": [92, 136], "least_and_greatest_Voronoi_volume_percent_over_the_crystal's": [-7.0, 7.7], "electron's_potential_energy_around_it_over_the_far_atoms'_eV": 0.01, "atoms": ["C -0.60 -0.11 2.47 -0.73", "C 0.60 -0.14 5.51 -0.74", "Si 0.53 0.62 1.20 1.01", "Si -0.54 0.63 4.29 1.02", "Si -0.07 -1.94 2.91 1.06", "Si 0.09 -1.97 5.97 1.06", "C -2.13 -0.11 1.76 -0.78", "C 2.14 -0.12 4.84 -0.78", "C 2.27 0.00 1.59 -1.06", "C -2.29 0.01 4.69 -1.06", "C -0.08 2.50 4.50 -1.01", "C 0.09 2.51 1.41 -1.01", "C -0.82 -2.59 4.50 -1.09", "C -0.81 -2.61 1.36 -1.07", "Si 2.94 0.64 3.19 1.01", "Si -2.95 0.66 0.12 1.01", "C 1.69 -2.52 3.06 -1.07", "Si -2.50 -1.88 4.61 1.09", "Si 2.52 -1.89 1.53 1.09", "Si -2.51 -1.94 1.53 1.07", "Si 3.11 0.65 0.07 1.05", "C 1.77 -2.64 6.15 -1.11", "Si -3.11 0.66 3.15 1.06", "Si 2.53 -1.95 4.63 1.08", "Si -0.94 3.14 2.97 1.01", "Si -0.93 3.14 6.09 1.02"]}}, "run_times": ["r²SCAN relaxations of a clean dipole's atoms and cell, in the DFT code, 3 runs (448 atoms): 409 to 439 s each on 16 vCPUs (AMD EPYC).", "r²SCAN band edges of a clean dipole, in the DFT code, 2 runs (448 atoms): 46 to 83 s each on 16 vCPUs (AMD EPYC).", "r²SCAN band edges of a clean dipole, in the DFT code (448 atoms): 25 s on one H200.", "r²SCAN single point of a clean dipole, with a search for lower electronic states, in the DFT code (448 atoms): 264 s on 16 vCPUs (AMD EPYC).", "HSE06 single point of a clean dipole, with a search for lower electronic states, in the DFT code (448 atoms): 31 s on one H200.", "dielectric-dependent r²SCAN hybrid single point of a clean dipole, with a search for lower electronic states, in the DFT code (448 atoms): 57 s on one H200.", "r²SCAN relaxations of the stacking fault alone, in the DFT code (16 atoms): 34 s on 8 vCPUs (AMD EPYC).", "a search for other forms of the cores, with the learned potential PET-MAD, 2 runs (448 atoms): 544 to 633 s each on 16 vCPUs (AMD EPYC, Intel Xeon).", "r²SCAN single point of the perfect supercell, with a search for lower electronic states, in the DFT code (448 atoms): 255 s on 16 vCPUs (AMD EPYC).", "HSE06 single point of the perfect supercell, with a search for lower electronic states, in the DFT code (448 atoms): 27 s on one H200.", "dielectric-dependent r²SCAN hybrid single point of the perfect supercell, with a search for lower electronic states, in the DFT code (448 atoms): 43 s on one H200."]}